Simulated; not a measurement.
{"formula": "Ca(AsF6)(BF4)", "space_group": "Pnma", "property": "relaxed structure and formation energy", "method": {"name": "r²SCAN", "program": "dft", "known_error": "On oxides and halides in our tests, it missed measured formation enthalpies by 0.07 eV per atom and volumes by 1% on average. Its competing phases and elements may have used any of our builds. Put on one zero, their energies agreed within 0.13 meV per atom in nine of ten, but about one magnetic run in fifty ended in another state."}, "notes": ["A learned potential took the relaxation's first steps, and DFT finished it. No distortion of lower symmetry was looked for, except any that an order of spins or orbitals brings, so the crystal may be unstable against one.", "The hull is built from a list of measured and predicted phases of these elements, in the same method. Most of those were relaxed by a learned potential and then loosely by DFT, which in a few left the potential's cell as it was.", "A label such as F1 counts that element's sites, in the structure's order.", "Our list of phases has no other structure of this formula, so none was compared.", "The gap of a halide in r²SCAN is typically 25 to 35% too narrow, by our tests."], "structure": {"cell": {"a": 9.933, "b": 5.815, "c": 11.166}, "sites": [["Ca", "4c", 0.2323, 0.25, 0.115], ["B", "4c", 0.3612, 0.25, 0.4295], ["As", "4c", 0.4836, 0.25, 0.805], ["F", "4c", 0.0015, 0.25, 0.0704], ["F", "4c", 0.0815, 0.25, 0.8205], ["F", "4c", 0.3161, 0.25, 0.3108], ["F", "4c", 0.386, 0.25, 0.9336], ["F", "8d", 0.0843, 0.0365, 0.6309], ["F", "8d", 0.1207, 0.5385, 0.2438], ["F", "8d", 0.1875, 0.5554, 0.989]], "relaxed_in": "r²SCAN", "before_relaxation": {"source": "a guess, made by putting other elements into another crystal's structure, and relaxing or resizing it with learned potentials", "space_group": "Pnma", "cell": {"a": 9.99, "b": 5.923, "c": 11.201}, "sites": [["Ca", "4c", 0.2342, 0.25, 0.1134], ["B", "4c", 0.3637, 0.25, 0.4286], ["As", "4c", 0.4835, 0.25, 0.8037], ["F", "4c", 0.0035, 0.25, 0.0747], ["F", "4c", 0.081, 0.25, 0.8217], ["F", "4c", 0.3161, 0.25, 0.3109], ["F", "4c", 0.3867, 0.25, 0.9329], ["F", "8d", 0.084, 0.0401, 0.6317], ["F", "8d", 0.1203, 0.5415, 0.2435], ["F", "8d", 0.1831, 0.5584, 0.9888]]}}, "values": {"formation_energy_eV_per_atom": -3.037, "energy_above_hull_meV_per_atom": 0, "cohesive_energy_eV_per_atom": 4.57, "band_gap_eV": 6.32, "gap_is_direct": true, "least_direct_gap_eV": 6.32, "density_g_per_cm3": 3.25, "volume_Å3_per_atom": 12.4, "magnetic_order": "none", "dimensions_of_bonding": 3, "is_polar": false, "nearest_neighbours_Å": {"B–F": 1.39, "As–F": 1.71, "Ca–F": 2.31}, "neighbours": {"Ca": "9 F at 2.31 to 2.54 Å", "B": "4 F (1 at 1.39 and 3 at 1.40 Å)", "As": "6 F (1 at 1.71, 1 at 1.73 and 4 at 1.75 Å) [AsF₆ octahedron]", "F1, F3 and F7": "1 B at 1.39 to 1.40 Å and 1 Ca at 2.31 to 2.35 Å", "F2": "1 As at 1.71 Å", "F4, F5 and F6": "1 As at 1.73 to 1.75 Å and 1 Ca at 2.47 to 2.54 Å"}, "lowest_mixture_of_other_formulas": [{"formula": "Ca(AsF6)2", "space_group": "I-42d", "share_of_atoms": 0.577, "formation_energy_eV_per_atom": -2.71, "structure_is_by_analogy": true}, {"formula": "Ca(BF4)2", "space_group": "Pbca", "share_of_atoms": 0.423, "formation_energy_eV_per_atom": -3.461}], "energy_above_that_mixture_meV_per_atom": -9}, "notes_on_the_results": {"notes": ["Through its 9 F, Ca shares corners with 4 B and 5 As. Through its 4 F, B shares corners with 4 Ca. Through its 6 F, As shares corners with 5 Ca.", "The formation energy is relative to fcc Ca, α-rhombohedral B, black As (not its usual form) and F₂ molecules.", "The relaxed crystal is itself among the listed phases, one built by analogy with a form of BaBAsF₁₀.", "No moments survive from a start with parallel spins.", "The band gap is direct, at Γ."]}, "run_times": {"relaxation_and_ground_state": ["The learned potential PET-MAD, first guess at the structure, which DFT may not use (52 atoms): 25 s on 4 vCPUs (AMD EPYC).", "r²SCAN single point, 2 runs (52 atoms): 11 s (60 k-points) and 15 s (16 k-points, spin-polarised) on 16 vCPUs (AMD EPYC).", "r²SCAN relaxation (52 atoms, 16 k-points, 5 steps): 10 s on 16 vCPUs (AMD EPYC).", "r²SCAN single point with band energies, 2 runs (52 atoms, 16 k-points): 10 s (bands at 4 k-points) and 36 s (bands at 54 k-points) on 16 vCPUs (AMD EPYC).", "Together these used 24 vCPU-minutes."]}}